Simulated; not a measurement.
{"formula": "LaAgGa2", "space_group": "Pnma", "property": "Bader charges", "method": {"name": "r²SCAN, with Bader's analysis of the density", "program": "our DFT code", "known_error": "In our tests on over 100 crystals, our DFT code's and VASP's mean charges of an element differed by 0.01 e in the median, and by about 0.3 e at most, in perchlorates, where our DFT code's match a calculation with all the electrons."}, "notes": ["A Bader charge is not an oxidation state: in a salt it's usually smaller, and in an alloy it also counts how the atoms share the space.", "Our own script averages the atoms' charges, and gives any maximum of the density on a bond between two like atoms of a non-metal or metalloid to those atoms.", "Electrons between the atoms, as in an electride, count as an atom's unless the density has a maximum there."], "structure": {"cell": {"a": 7.155, "b": 4.526, "c": 10.446}, "sites": [["La", "4c", 0.2105, 0.25, 0.1679], ["Ag", "4c", 0.4648, 0.25, 0.9024], ["Ga", "4c", 0.0856, 0.25, 0.8507], ["Ga", "4c", 0.2956, 0.25, 0.4624]], "relaxed_in": "r²SCAN", "starting_structure": "a guess, made by putting other elements into another crystal's structure, and relaxing or resizing it with learned potentials"}, "values": {"mean_charges_e": {"La": 1.4, "Ag": -0.5, "Ga": -0.45}, "mean_basin_volumes_Å3": {"La": 22.4, "Ag": 22.3, "Ga": 19.9}}, "ground_state": {"method": "r²SCAN", "program": "our DFT code", "energy_above_hull_meV_per_atom": 38, "magnetic_order": "none"}, "run_times": {"this_property": ["Our DFT code, r²SCAN single point with Bader charges (16 atoms, 288 k-points): 21 s on 16 vCPUs (AMD EPYC)."]}}